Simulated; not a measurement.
{"film": "amorphous In–Ga oxide (In:Ga = 1:1)", "defect": "an added N₂ molecule", "series": "N₂ molecules in amorphous In–Ga oxide (In:Ga = 1:1), from site to site", "method": "Plane-wave PAW DFT in our DFT code, at the one k-point (¼, ¼, ¼) and at the film's own fixed lattice. r²SCAN found the structures, with the middle of a smooth cutoff at 330 eV in the searches and then at 540 eV. HSE06, DD-PBE0 and HISS are single points at those structures, at 510 eV. DD-PBE0 has 1/ε∞ = 0.275 of exact exchange, by the film's calculated ε∞, and HISS is a double range-separated hybrid. An even number of electrons was relaxed without spin, and then tested for a lower magnetic state in r²SCAN, but not in the hybrids. \"HSE06, relaxed\" is no single point, but has each structure converged again in HSE06. At each charge DFT relaxed starting structures about the site. Where a first round of those gave a form of the wanted sort, with an even number of electrons, a learned potential proposed more. The lowest form of that sort was taken, which needn't be the lowest in the cell. Where hops were searched, it then settled, step by step, into any lower minimum that it reaches with its charge kept, either over less than 0.2 eV or, if that minimum is no hop away, by a way no higher than its lowest hop. The film wasn't annealed about it. Only whole, neutral N₂ was searched. The first starts lay within about 3.5 Å of the chosen O, and were followed wherever they relaxed to. No dispersion correction was added, which would lower a molecule's energy in the film. Its turning and rattling are treated as harmonic vibrations, which is crude in a wide void. A formation energy counts from the free molecule at rest. The edges are from a 2×2×2 mesh through Γ. Electrons that spread over more than a quarter of the atoms are the band's, and give no value. Atoms' charges and spins, lengths and harmonic wavenumbers are r²SCAN's, the last with all but the defect's own atoms held. A free energy adds the ideal gases, those atoms' modes and an O₂'s spin states, less the chosen O's three modes for each O of the film that those atoms include or replace, and no other change in the film's vibrations or edges. To see whether the glass itself had relaxed, each of r²SCAN's forms was undone and relaxed, which can miss a gain. A form one hop away wasn't, and may include one. It's the end of a hop that was recorded, and others may end lower. In, Ga and Zn count as bonded to O, F or N within 2.65, 2.35 and 2.5 Å, and to Cl within 0.35 more. Two anions are bonded within 2.1 Å, or 2.3 with Cl. A metal's count of O leaves out an added O₂. Its bond to O is broken or made if it passes that length by 0.15 Å on both sides. Coordinates are in Å from the middle of the defect's anions, or from the O that has most of a lone hole, as are a form's distances to the chosen site and to other forms. The film's change leaves out any atom that is added or taken out, with its bonds.", "film's_making": "The film is modelled by 8 cubic, periodic and stoichiometric cells of 180 atoms, with no surface and no hydrogen of their own. A learned potential cooled each from a melt, at 10 K/ps from 1,900 to 700 K, at no pressure. r²SCAN relaxed the cells to zero pressure, though a cube keeps a shear stress of about 1 GPa, and aged them: it put a vacancy (neutral, and +2) or a proton at each O, or a hydride beside each metal atom, relaxed, undid that and relaxed again, and kept any form that was over 0.04 eV lower with no O–O or metal–metal bond. A wider search can still find lower ones. A sputtered or ALD film isn't made so, and its structure may differ.", "known_errors": "At 30 sites of ten such defects in three compositions, r²SCAN's search was repeated with up to twice the starts and other random shakes. Of their 55 forms, 51 kept their energy within 0.05 eV. The other four differed by 0.3 to 0.5 eV (20 to 35% of r²SCAN's mean gap), two each way, so a search can miss a lower form. In cells four times as large, relaxed again in r²SCAN at the lower cutoff and with no new search, 55 formation energies moved by 0.13 eV, and 39 levels by 0.12 (root mean squares; both about 9% of that gap). Those of charged added O, of two holes and of two trapped electrons moved by up to 0.5. At the same structures, 16 r²SCAN levels differed in VASP by 0.04 eV, and 47 formation energies by 0.08 (root mean squares; 3 and 6% of that gap).", "lab_check": "No energy or level of this defect in an amorphous film was compared with a measurement, so those and their trends with composition are unchecked.", "cell": {"atoms": "In36 Ga36 O108", "side_Å": 13.21, "film's_density_g/cm³": 6.02}, "site": "cell 2, site 78, an O that was chosen beside its cell's widest void", "cell's_gap_eV": {"r²SCAN": 1.57, "HSE06": 2.59, "DD-PBE0": 3.52, "HISS": 3.54, "HSE06, relaxed": 2.65}, "charges": [{"charge": "0", "starting_structures": "27", "it_is": "an N₂ molecule", "bonds": ["N–N at 1.092 Å"], "its_anions": [{"atom": "N", "its_metals_(and_how_many_O_each_has)": "none", "Bader_charge_e": -0.02}, {"atom": "N", "its_metals_(and_how_many_O_each_has)": "none", "Bader_charge_e": -0.06}], "from_the_chosen_site_Å": 2.49, "film's_change": {"furthest_move": "In by 1.07 Å", "move_over_0.5_Å": "1 In, 1 Ga and 6 O", "bonds_broken": "4 In–O and 2 Ga–O", "bonds_made": "3 In–O and 2 Ga–O"}, "atoms_within_3.5_Å_xyz": "N 0.14 -0.52 0.07; N -0.14 0.52 -0.07; O 2.70 -0.62 0.05; O -1.76 -0.11 -2.24; O 1.09 2.10 1.60; Ga 0.61 2.86 -0.03; In -1.91 0.06 2.25; O -2.11 -1.74 1.12; O -0.06 -0.71 2.89; O -2.82 0.84 0.57; O 0.81 -0.91 -2.80; In 1.67 -2.12 -1.42; O 2.11 1.95 -1.02; O -0.68 2.92 -1.41; Ga -1.15 1.63 -2.64; O 0.29 -3.29 -0.31; Ga -0.96 -3.10 1.05", "its_own_atoms'_wavenumbers_cm⁻¹": [2403, 257, 226, 220, 182, 94], "formation_energy_eV": {"r²SCAN": 1.0, "HSE06": 1.32, "DD-PBE0": 1.27, "HISS": 1.1, "HSE06, relaxed": 1.31}, "to_add_for_a_free_energy_eV": {"against": "1 bar of N₂"}}], "notes": ["At charge 0, this is the form into which it settled while its hops were searched, 0.14 eV under the first search's lowest in r²SCAN.", "At charge 0, the film doesn't go back once the defect is undone, but in r²SCAN stays 0.18 eV over where it began."], "note_on_the_runs": "A run of rough relaxations has up to four, with the time of all and the steps of the longest.", "run_times": ["rough r²SCAN relaxations of a search, in our DFT code, 9 runs (180 to 182 atoms): 93 to 1,222 s each on 4 vCPUs (AMD EPYC, Intel Xeon).", "relaxations with a learned potential, and not DFT (182 atoms): 8 s on one shared H100.", "r²SCAN relaxation and single point, in our DFT code, 4 runs (180 to 182 atoms): 189 to 458 s each on 8 vCPUs (AMD EPYC, Intel Xeon).", "single points in HSE06, DD-PBE0, HISS, with the search for lower states, in our DFT code, 2 runs (182 atoms): 49 to 64 s each on one H100.", "HSE06 relaxation and single point, in our DFT code, 2 runs (182 atoms): 29 to 51 s each on one H100.", "r²SCAN force constants by finite differences, in our DFT code, 3 runs (180 to 182 atoms): 264 to 890 s each on 8 vCPUs (AMD EPYC, Intel Xeon).", "the molecule N₂ in each method, with its modes, in our DFT code (2 atoms): 189 s on 8 vCPUs (AMD EPYC).", "rough r²SCAN relaxations of a search, in our DFT code (180 atoms): 43 s on 8 vCPUs (AMD EPYC).", "single points in HSE06, DD-PBE0, HISS, with the search for lower states, in our DFT code (180 atoms): 56 s on one H200.", "HSE06 relaxation and single point, in our DFT code (180 atoms): 21 s on one H200.", "single points in r²SCAN, HSE06, DD-PBE0, HISS, with the search for lower states, in our DFT code (180 atoms): 158 s on one H200.", "single points in HSE06, with the search for lower states, in our DFT code (180 atoms): 37 s on one H200."]}